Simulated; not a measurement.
{"material": "P2₁2₁2₁ Rb₂Se₅(001) on F-43m SiC(100)", "family": "junctions of semiconductors and insulators", "design": {"substrate": "SiC", "film": "Rb2Se5", "fit": 1}, "method": "Our DFT code. r²SCAN+rVV10 with PAW at 480 eV and a dipole correction, on two stoichiometric slabs that meet at one interface, in vacuum. A metal's slab is about 12 Å thick, and another's about 18 to 22 Å, or less in the densest crystals. The learned potential PET-MAD, with D3, thins the strained film, relaxes each slab's far face, and searches the placings of a few stored endings. It moves a magnetic metal, and some other magnets, only as a whole, and those thin as a usual metal does. For up to three pairs of endings, DFT then relaxes up to 6 Å on each side of the interface, with the rest of the film rigid, and the same atoms of each slab alone. The values are those of the pair with the highest work of separation less the cost of its two cuts, which is the potential's less what the bare slabs gain in DFT. Band edges are the unstrained bulk crystals' in HSE06, plus spin–orbit shifts from r²SCAN in VASP where an element is as heavy as Cu (in a magnet, only with Se, Br, Te or I). They are lined up by the atoms' potentials in each slab's middle, and followed to the interface along any field there. Where a metal's carriers enter r²SCAN's own bands, they are read just behind the relaxed atoms. The crystals were relaxed once beforehand in VASP's r²SCAN+rVV10, and PET-MAD ranked their faces.", "check_against_measurements": {"summary": "The valence offsets were compared with published measurements on 103 pairs, whatever face was measured, and the conduction offsets on 40, many of them derived from measured gaps. They were 0.91 and 0.93 eV off (root mean square). Half of the valence offsets were within 0.38 eV, but 19 missed by over 1 eV, and the worst by 3.9 eV. Sorted afterwards, those with a face that is said to be made neutral by a partly filled plane, or with a warning of a field, did no better than predicting no change, and those with a gap of over 6 eV were about 1.2 eV off. The work and the dipole are unchecked. About a fifth of the library was added after this comparison: most of its magnets, ordered alloys and semimetals, every crystal of over 24 atoms, and those with Pr, Nd or a noble gas.", "properties": {"valence offset": {"bar": "missed, with a mean error in a change of 0.92 eV, against a bar of 0.35 and 1.76 for predicting no change", "least_change_taken_as_resolved": "0.95 eV"}, "conduction offset": {"bar": "missed, with a mean error in a change of 0.70 eV, against a bar of 0.35 and 1.42 for predicting no change", "least_change_taken_as_resolved": "0.95 eV"}}}, "known_limit": "Our DFT code often warns that a k-mesh, which is shifted off Γ, lacks the crystal's symmetry. For 107 bulk crystals with that warning, the HSE06 gaps were within 0.1 eV of VASP's. Its effect on the slabs is untested.", "no_result": "The band edges of bulk Rb₂Se₅ couldn't be calculated, so no DFT was run on the interface. The electrons did not reach self-consistency.", "run_times": ["r²SCAN+rVV10 potentials and edges of a bulk crystal in our DFT code, 2 runs (2 to 28 atoms): 6 to 22 s each on 16 vCPUs (AMD EPYC, Intel Xeon).", "HSE06 band edges of a bulk crystal in our DFT code (2 atoms): 8 s on 16 vCPUs (Intel Xeon).", "HSE06 band edges of a bulk crystal in our DFT code (28 atoms): 33 s on 60 vCPUs (AMD EPYC).", "a step, with no result: 577 s on 16 vCPUs (AMD EPYC).", "structure search with the learned potential PET-MAD and D3 (264 atoms): 1,084 s on 16 vCPUs (AMD EPYC)."]}